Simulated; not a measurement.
{"formula": "Ca5Sb2", "space_group": "C2/c", "property": "plasma frequency and Fermi velocity", "method": {"name": "r²SCAN+rVV10", "program": "The DFT code and BoltzTraP2 26.3.1", "known_error": "In our tests on 28 metals, its plasma frequencies missed the measured ones by 13% in the median and were mostly too high, most of all in the magnets Fe and FeSn, at 1.7 and 2.6 times the measured."}, "notes": ["BoltzTraP2 interpolated the bands from 1014 irreducible k-points. The sums over the Fermi surface are at 300 K, without spin–orbit coupling. The plasma frequency is Drude's, unscreened. All electrons are taken to have one mean free path λ, which isn't calculated. Correlations that make electrons heavier are left out.", "These are the figures of the magnetic order that is given, and can change much with that order."], "caution": "The crystal's structure or ground state is in some doubt; see the notes after the results.", "values": {"plasma_frequency_eV": 1.03, "rms_fermi_velocity_1e5_m_per_s": 1.8, "resistivity_times_mean_free_path_1e-16_ohm_m2": 92.6, "lowest_plasma_frequency_eV": 0.99, "highest_plasma_frequency_eV": 1.08, "resistivity_times_mean_free_path_along_best_axis_1e-16_ohm_m2": 84.9, "resistivity_times_mean_free_path_along_worst_axis_1e-16_ohm_m2": 102, "spin_polarisation_of_current_percent": 91}, "structure": {"cell": {"a": 16.762, "b": 6.779, "c": 8.345, "beta": 96.94}, "sites": [["Ca", "4e", 0, 0.113, 0.25], ["Ca", "8f", 0.0923, 0.3731, 0.9249], ["Ca", "8f", 0.2231, 0.0753, 0.3208], ["Sb", "8f", 0.1043, 0.1917, 0.5805]], "relaxed_in": "r²SCAN+rVV10", "starting_structure": "a guess, made by putting other elements into a known structure and scaling its cell"}, "ground_state": {"method": "r²SCAN+rVV10", "program": "dft", "energy_above_hull_meV_per_atom": 85, "magnetic_order": "ferromagnetic", "kind_of_order_is_decided_in_this_method": false}, "notes_on_the_results": {"notes": ["The plasma frequency is 1.08 eV at 3° from [10−1], 1.03 along b and 0.99 at 28° from the normal to the ab plane, with a root mean square of 1.03.", "The resistivity times λ is 84.9 × 10⁻¹⁶ Ω m² at 16° from a, 92.4 along b and 102 at 16° from the normal to the ab plane, with a harmonic mean of 92.6.", "The mean plasma frequency is 1.01 eV for the majority spin and 0.22 eV for the minority spin, which add in squares. In these sums the two spins have 0.40 and 0.03 states per eV and atom, with root-mean-square velocities of 1.82 and 1.50 × 10⁵ m/s. With one relaxation time, the current's spin polarisation is 91%, in favour of the majority spin.", "The remaining notes are on the crystal's structure and ground state.", "The magnetic order is undecided, since a rougher run with opposed spins, which are slight within the atomic spheres, ended near or below parallel spins and wasn't followed up. DFT often gives a metal weak moments that the real one lacks, so this one's may not be real."]}, "run_times": {"this_property": ["r²SCAN+rVV10 single point with band energies, 8 runs (14 atoms, 216 k-points, spin-polarised): from 32 s (bands at 50 k-points) to 2.6 min (bands at 320 k-points) on 16 vCPUs, summing to 11 min.", "BoltzTraP2, band interpolation and Boltzmann transport, 4 runs (14 atoms, 13 bands): from 3 s (50 irreducible k-points) to 10 s (1,014 irreducible k-points) on 4 vCPUs (AMD EPYC), summing to 22 s.", "Together these used 2.9 vCPU-hours."]}}